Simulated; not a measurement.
{"formula": "FrCuUTe3", "space_group": "Cmcm", "property": "effective masses", "method": {"name": "r²SCAN+rVV10 without spin–orbit coupling or phonons, as the bare bands' conductivity masses, averaged over each edge's carriers at 300 K", "program": "The DFT code and BoltzTraP2 26.3.1"}, "notes": ["A carrier's mass is the harmonic mean over directions.", "The distance to the next band is the least at one k-point, among the states within 0.1 eV of the edge.", "The moments are held in their order, which a real crystal may have lost at 300 K. Another order, even of nearly the same energy, can halve or double a heavy mass.", "Values are capped at 50 mₑ. A heavier mass is only rough, and the interpolation's noise can make it far too light.", "In reality an actinide's 5f bands are much changed by spin–orbit coupling and by correlation, which are left out, so the figures for any edge that is made of them are only a rough guide.", "The remaining notes are on the crystal's structure and ground state.", "Nearly all the compounds of Fr from which the hull is built are copies of like elements' compounds, so a missing competing phase is likelier than usual.", "A partly filled 5f shell has several states in r²SCAN, and a calculation can end in one that is up to 0.1 eV per atom above the lowest, with another gap and another ranking of the magnetic orders.", "The ground state's moments on uranium are the spins alone, without the orbital moments that spin–orbit coupling brings. The real moments on uranium, and their order, may be quite different, or they may vanish.", "With moments on an open 5f shell, the gap in r²SCAN+rVV10 was typically one to two thirds of HSE06's in our tests, both without spin–orbit coupling, which may narrow them.", "With spin–orbit coupling a gap in r²SCAN+rVV10 is usually too narrow, so it needn't be nearer the real one than the gap without.", "r²SCAN+rVV10 can choose the wrong magnetic order, or give one to a crystal that really has none."], "caution": "Some of these results are doubtful; see the notes after them.", "values": {"electron_mass_mₑ": 2.5, "electron_masses_by_direction_mₑ": {"along c": 1.6, "along a": 1.8, "along b": "over 50"}, "electron_density_of_states_mass_mₑ": 3.6, "effective_density_of_conduction_states_at_300_K_per_cm3": 1.7e+20, "distance_to_the_next_conduction_band_of_its_spin_eV": 0.12, "hole_mass_mₑ": 3.2, "hole_masses_by_direction_mₑ": {"along c": 1.2, "along a": 18, "along b": 47}, "hole_density_of_states_mass_mₑ": 5.0, "effective_density_of_valence_states_at_300_K_per_cm3": 2.8e+20, "distance_to_the_next_valence_band_of_its_spin_eV": 0.0}, "structure": {"cell": {"a": 4.342, "b": 17.133, "c": 11.471}, "sites": [["Fr", "4c", 0, 0.259, 0.25], ["Cu", "4c", 0, 0.5345, 0.25], ["U", "4a", 0, 0, 0], ["Te", "4c", 0, 0.9445, 0.25], ["Te", "8f", 0, 0.3796, 0.562]], "relaxed_in": "r²SCAN+rVV10", "starting_structure": "a guess, made by putting other elements into another crystal's structure, with its cell estimated from like compounds, by learned potentials and a fit to DFT's volumes"}, "ground_state": {"method": "r²SCAN+rVV10", "program": "dft", "energy_above_hull_meV_per_atom": 0, "magnetic_order": "antiferromagnetic"}, "notes_on_the_results": {"notes": ["Electrons: 1.57 mₑ along c, 1.76 along a and 130 along b, with a harmonic mean of 2.48. Their density-of-states mass, with all bands and valleys, is 3.60 mₑ. At the edge's own wavevector, the next band of its spin lies 0.29 eV higher. Among the states within 0.1 eV of the edge, that vertical distance falls to about 0.12 eV.", "The gap of these bands, 0.54 eV, is well under HSE06's, 1.59, so their edges may be other states than the real ones, or have other shapes.", "The magnetic cell is twice as large as the crystal's primitive cell. That folds the bands, so the next band can be the same one, brought from another wavevector.", "The remaining notes are on the crystal's structure and ground state.", "The ground state's band edges weren't searched for again with spin–orbit coupling, so its gap with that may be too wide."], "on_the_method": {"known_error": "We have no test on magnets or on bands as narrow as its holes', whose masses depend strongly on the functional, and whose real carriers often hop as small polarons."}}, "run_times": {"this_property": ["r²SCAN+rVV10 single point with band energies, 7 runs (24 atoms, 72 k-points, spin-polarised): from 8.3 min (bands at 1 k-point) to 15 min (bands at 320 k-points) on 32 vCPUs (Intel Xeon), summing to 83 min.", "BoltzTraP2, band interpolation and Boltzmann transport (24 atoms, 24 bands, 472 irreducible k-points): 13 s on 4 vCPUs (Intel Xeon).", "Together these used 44 vCPU-hours."]}}